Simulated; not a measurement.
{"material": "Pm-3m TiTc(100) on F-43m CdTe(100)", "family": "metals on semiconductors and insulators", "design": {"substrate": "CdTe", "film": "TiTc", "fit": 1}, "method": "One abrupt interface between two stoichiometric slabs in vacuum, at 0 K, with the film strained to the substrate. Indices are on the axes of each space group's standard setting. Each crystal was relaxed beforehand in r²SCAN+rVV10 in VASP. The learned potential PET-MAD ranked its faces and endings, and with D3 chose the arrangement, and but for magnetic metals and some other magnets set the film's thinning and inner displacements and each slab's far face, which DFT holds as they are. r²SCAN+rVV10 in our DFT code (PAW, 480 eV, dipole correction) relaxed up to 6 Å on each side of the interface, and the same atoms of each slab alone, for up to three pairs of endings. The values are those of the pair with the highest work of separation less the cost of its two cuts, which is the potential's less what the bare slabs gain in DFT. Band edges are those of the unstrained bulk crystals in HSE06, plus any spin–orbit shift from r²SCAN in VASP, lined up by the atoms' potentials in each slab's middle, and followed to the interface along any field there.", "check_against_measurements": {"summary": "The barriers were compared with published measurements on 249 pairs, whatever face was measured and with a pair's two barriers related by its measured gap, and were 0.45 eV off for electrons and 0.53 for holes (root mean square), with the largest misses on wide gaps. Their differences between two substrates under one metal beat predicting none, though for electrons only narrowly without the gaps of over 5 eV, but those between two metals on one substrate didn't: they were 0.44 eV off against 0.38, though 70% of those measured at 0.2 eV or more had the right sign. The works were compared with those of 62 pairs, mostly from liquid drops on ceramics or glass and then raised by 28% (the median by which the solid metals' calculated surface energies exceed their liquids' measured surface tensions), and were 0.76 J/m² too high on average, most of all on nitrides, SiC and diamond, and their differences were worse than predicting none (1.04 against 0.54 J/m²). The dipole is unchecked. Where two metals' barriers were calculated to differ by 0.65 eV or more, the measured difference was typically a third of that, so a ranking of metals is the calculation's, and may not hold in real contacts. The 25 electron barriers that were calculated at 0.6 eV or less, with 1.5 eV or more for holes, were 0.5 eV too low on average. About a fifth of the library was added after this comparison: most of its magnets, ordered alloys and semimetals, every crystal of over 24 atoms, and those with Pr, Nd or a noble gas. Eleven electron barriers with those metals, seven of them Cr's, were then 0.77 eV off, or 0.43 without Cr on BN, which was 2.2 eV too low. Three more were stopped unfinished.", "properties": {"electron barrier": {"bar": "missed, with an error in a change of substrate of 0.63 eV, against a bar of 0.40 and 1.31 for predicting no change", "least_change_taken_as_resolved": "0.65 eV"}, "hole barrier": {"bar": "missed, with an error in a change of substrate of 0.80 eV, against a bar of 0.40 and 1.71 for predicting no change", "least_change_taken_as_resolved": "0.8 eV"}}, "failed": {"a barrier's change between two metals on one substrate": "an error of 0.44 eV, against a bar of 0.40 and 0.38 for predicting no change", "work of separation": "an error in a change of 1.04 J/m², against a bar of 0.45 and 0.54 for predicting no change"}}, "known_limit": "Against measurements of liquid metals on crystals with a gap, this method's works of separation did worse than predicting no change. They are those of ideal, clean faces, and can be many times the measured ones, above all on diamond, SiC and nitrides. Our DFT code often warns that a k-mesh, which is shifted off Γ, lacks the crystal's symmetry. For 107 bulk crystals with that warning, the HSE06 gaps were within 0.1 eV of VASP's. Its effect on the slabs is untested.", "warnings": ["Nothing tests how far the two crystals would react in time, or whether this interface could be grown. Other faces, endings or oxygen contents can give very different values."], "caution": "Some of these results are doubtful; see the notes after them.", "substrate": {"formula": "CdTe", "space_group": "F-43m", "lattice_lengths_A": [6.527, 6.527, 6.527], "face": "(100)", "cells_in_the_ending": 2, "outer_planes_before_relaxing": "Cd, Te₂ at 1.6 Å", "on_the_relaxed_bare_face": "each element's outermost atom lies at a depth of 0.0 Å for Cd and 0.0 Å for Te", "hse06_gap_eV": 1.29, "r2scan_rvv10_gap_without_spin_orbit_coupling_eV": 1.17, "spin_orbit_coupling_included": true, "bare_ionisation_energy_eV": 5.28, "bare_electron_affinity_eV": 3.99}, "film": {"formula": "TiTc", "space_group": "Pm-3m", "lattice_lengths_A": [3.088, 3.088, 3.088], "face": "(100)", "cells_in_the_ending": 1, "outer_planes_before_relaxing": "Tc, Ti at 1.5 Å", "on_the_relaxed_bare_face": "each element's outermost atom lies at a depth of 0.0 Å for Tc and 1.4 Å for Ti", "note": "The lattice lengths are the unstrained crystal's, and the bare levels the strained film's.", "bare_work_function_eV": 4.31}, "fit": "9 cells of TiTc(100) on 4 of CdTe(100), with [001] along [01-1], in 85.2 Å² and 128 atoms; the film is strained by −0.4% and −0.4% in the plane and +0.4% along its normal", "values": {"electron_barrier_eV": 0.32, "hole_barrier_eV": 0.97, "work_of_separation_J_per_m2": 2.51, "shortest_distance_across_A": 2.64, "interface_dipole_eV": 0.0}, "standard_errors": {}, "definitions": {"electron_barrier_eV": "The substrate's conduction edge less the Fermi level.", "hole_barrier_eV": "The Fermi level less the substrate's valence edge.", "work_of_separation_J_per_m2": "The energy to part the interface into two relaxed slabs, with the film still strained.", "shortest_distance_across_A": "The shortest distance between an atom of the substrate and one of the film.", "interface_dipole_eV": "How far joining raises the film's levels against the substrate's, from where a common vacuum level puts them."}, "search": ["the learned potential PET-MAD, with D3's dispersion, relaxed 32 placings of 4 pairs of endings, and has a work of separation of 2.40 J/m² for this one", "CdTe(100) is made neutral by a partly filled outer plane, and ends, before relaxing and in 2 cells of its face, in Cd, Te₂ at 1.6 Å", "TiTc ends, before relaxing and in one cell of its face, in Tc, Ti at 1.5 Å"], "other_endings": ["in the same DFT with CdTe ending in Te, Cd₂ at 1.6 Å, which ranks 0.27 J/m² behind: electron barrier 0.47 eV, hole barrier 0.82 eV, dipole −1.12 eV and work of separation 2.48 J/m², with a bare ionisation energy of 6.25 eV for CdTe and Tc–Te nearest across (its joined cell's furthest atom, of Cd, moved 1.64 Å; less sure, for a rearranged joined cell)", "in the same DFT with TiTc ending in Ti, Tc at 1.5 Å, which ranks 1.01 J/m² behind: electron barrier 0.31 eV, hole barrier 0.98 eV, dipole −0.93 eV and work of separation 1.70 J/m², with a bare work function of 3.37 eV for TiTc and Ti–Te nearest across (its joined cell's furthest atom, of Cd, moved 2.66 Å; less sure, for a rearranged joined cell and a rearranged bare slab)"], "bonding": "shortest distance across 2.64 Å (Tc–Te, the film's atom first); contacts within 1.17 times their covalent radii and 0.7 Å of both atoms' shortest: Tc–Te 18.8 per nm² at 2.64–2.80 Å, Tc–Cd 17.6 per nm² at 2.73–3.09 Å, Ti–Te 4.7 per nm² at 3.03–3.25 Å, Ti–Cd 2.3 per nm² at 3.23–3.31 Å", "structure": {"cell_A": [[0.0, 9.23, 0.0], [-9.23, 0.0, 0.0], [0.0, 0.0, 46.08]], "symbols": "Cd Te Te Cd Cd Te Te Cd Cd Te Te Cd Cd Te Te Cd Cd Te Te Cd Cd Te Te Cd Cd Te Te Cd Cd Te Te Cd Cd Te Te Cd Cd Te Te Cd Cd Te Te Cd Cd Te Te Cd Cd Te Te Cd Cd Te Te Cd Ti Tc Ti Tc Ti Tc Ti Tc Ti Tc Ti Tc Ti Tc Ti Tc Ti Tc Ti Tc Ti Tc Ti Tc Ti Tc Ti Tc Ti Tc Ti Tc Ti Tc Ti Tc Ti Tc Ti Tc Ti Tc Ti Tc Ti Tc Ti Tc Ti Tc Ti Tc Ti Tc Ti Tc Ti Tc Ti Tc Ti Tc Ti Tc Ti Tc Ti Tc Ti Tc Ti Tc", "substrate_atoms": 56, "positions_from_the_learned_potential_A": [[-6.93, 2.3, 7.11], [-0.32, 2.31, 7.14], [-8.91, 6.92, 7.14], [-4.61, 4.62, 8.82], [-9.23, 4.62, 8.82], [-6.92, 4.6, 10.47], [-2.31, 4.63, 10.47], [-2.31, 6.92, 12.09], [-2.31, 2.31, 12.09], [0.0, 2.31, 13.72], [-0.0, 6.92, 13.72], [-0.0, 0.0, 15.36], [0.0, 4.62, 15.36], [-6.92, 4.62, 16.99], [-2.31, 4.62, 16.99], [-2.31, 6.92, 18.62], [-2.31, 2.31, 18.62], [-0.0, 2.31, 20.25], [-0.0, 6.92, 20.25], [-0.0, 0.0, 21.88], [0.0, 4.62, 21.88], [-6.88, 3.99, 23.46], [-2.33, 5.3, 23.48], [-6.31, 1.55, 25.6], [-7.75, 6.48, 24.38], [-9.12, 3.27, 26.72], [-9.18, 9.23, 26.8], [-0.17, 6.26, 26.57], [-2.31, 6.92, 7.11], [-4.94, 6.93, 7.14], [-4.3, 2.31, 7.14], [-9.23, 0.0, 8.82], [-4.62, 0.0, 8.82], [-2.31, 9.22, 10.47], [-6.92, 0.01, 10.47], [-6.92, 2.31, 12.09], [-6.92, 6.92, 12.09], [-4.62, 6.92, 13.72], [-4.62, 2.31, 13.72], [-4.62, 4.62, 15.36], [-4.62, 0.0, 15.36], [-2.31, 0.0, 16.99], [-6.92, 0.0, 16.99], [-6.92, 2.31, 18.62], [-6.92, 6.92, 18.62], [-4.62, 6.92, 20.25], [-4.62, 2.31, 20.25], [-4.62, 4.62, 21.88], [-4.62, 0.0, 21.88], [-2.35, 0.04, 23.65], [-6.92, 9.0, 23.47], [-3.03, 6.31, 26.67], [-2.21, 2.69, 24.15], [-6.16, 6.27, 26.9], [-3.37, 3.13, 26.84], [-3.34, 9.21, 26.52], [-3.13, 0.08, 38.97], [-1.6, 1.62, 37.68], [-3.14, 0.09, 36.05], [-1.6, 1.62, 34.55], [-3.14, 0.09, 32.99], [-1.61, 1.62, 31.39], [-3.14, 0.12, 29.87], [-1.52, 1.65, 28.23], [-3.13, 3.16, 38.97], [-1.6, 4.7, 37.68], [-3.14, 3.16, 36.05], [-1.6, 4.7, 34.55], [-3.14, 3.15, 32.99], [-1.6, 4.71, 31.41], [-3.16, 3.13, 29.89], [-1.61, 4.6, 28.39], [-3.13, 6.24, 38.97], [-1.6, 7.78, 37.68], [-3.14, 6.24, 36.05], [-1.6, 7.78, 34.55], [-3.13, 6.24, 33.0], [-1.6, 7.77, 31.42], [-3.15, 6.23, 29.88], [-1.6, 7.88, 28.47], [-0.06, 0.08, 38.97], [-7.75, 1.62, 37.68], [-0.06, 0.09, 36.05], [-7.75, 1.62, 34.55], [-0.07, 0.09, 32.99], [-7.76, 1.63, 31.44], [-0.04, 0.12, 29.91], [-7.49, 1.65, 28.22], [-0.06, 3.16, 38.97], [-7.75, 4.7, 37.68], [-0.06, 3.16, 36.05], [-7.75, 4.7, 34.55], [-0.07, 3.16, 32.98], [-7.78, 4.71, 31.45], [-0.07, 3.15, 29.88], [-7.7, 4.7, 28.45], [-0.06, 6.24, 38.97], [-7.75, 7.78, 37.68], [-0.06, 6.24, 36.05], [-7.75, 7.78, 34.55], [-0.07, 6.24, 32.99], [-7.77, 7.77, 31.47], [-0.05, 6.24, 29.84], [-7.68, 7.82, 28.49], [-6.21, 0.08, 38.97], [-4.67, 1.62, 37.68], [-6.21, 0.09, 36.05], [-4.68, 1.62, 34.55], [-6.22, 0.09, 33.02], [-4.68, 1.62, 31.43], [-6.22, 0.04, 30.02], [-5.12, 1.55, 28.19], [-6.21, 3.16, 38.97], [-4.67, 4.7, 37.68], [-6.21, 3.16, 36.05], [-4.68, 4.7, 34.55], [-6.22, 3.16, 33.01], [-4.66, 4.7, 31.47], [-6.22, 3.21, 29.97], [-4.7, 4.69, 28.47], [-6.21, 6.24, 38.97], [-4.67, 7.78, 37.68], [-6.21, 6.24, 36.05], [-4.68, 7.78, 34.55], [-6.22, 6.24, 33.03], [-4.65, 7.77, 31.47], [-6.2, 6.25, 30.01], [-4.69, 7.85, 28.48]], "relaxed_positions_A": [[-6.93, 2.3, 7.11], [-0.32, 2.31, 7.14], [-8.91, 6.92, 7.14], [-4.61, 4.62, 8.82], [-9.23, 4.62, 8.82], [-6.92, 4.6, 10.47], [-2.31, 4.63, 10.47], [-2.31, 6.92, 12.09], [-2.31, 2.31, 12.09], [0.0, 2.31, 13.72], [0.0, 6.92, 13.72], [0.0, 0.0, 15.36], [0.0, 4.62, 15.36], [-6.92, 4.62, 16.99], [-2.31, 4.62, 16.99], [-2.31, 6.92, 18.62], [-2.31, 2.31, 18.62], [0.0, 2.31, 20.25], [0.0, 6.92, 20.25], [0.0, 0.0, 21.88], [0.0, 4.62, 21.88], [-6.93, 4.0, 23.4], [-2.34, 5.22, 23.52], [-6.03, 0.29, 26.2], [-7.68, 6.5, 24.32], [-8.94, 2.99, 26.81], [-9.07, 8.96, 26.97], [-0.01, 5.99, 26.69], [-2.31, 6.92, 7.11], [-4.94, 6.93, 7.14], [-4.3, 2.31, 7.14], [-9.23, 0.0, 8.82], [-4.62, 0.0, 8.82], [-2.31, 9.22, 10.47], [-6.92, 0.01, 10.47], [-6.92, 2.31, 12.09], [-6.92, 6.92, 12.09], [-4.62, 6.92, 13.72], [-4.62, 2.31, 13.72], [-4.62, 4.62, 15.36], [-4.62, 0.0, 15.36], [-2.31, 0.0, 16.99], [-6.92, 0.0, 16.99], [-6.92, 2.31, 18.62], [-6.92, 6.92, 18.62], [-4.62, 6.92, 20.25], [-4.62, 2.31, 20.25], [-4.62, 4.62, 21.88], [-4.62, 0.0, 21.88], [-2.3, -0.03, 23.58], [-6.9, 9.1, 23.54], [-2.92, 6.03, 26.67], [-2.05, 2.62, 24.24], [-6.02, 6.0, 26.83], [-3.26, 2.81, 26.93], [-2.96, 8.91, 26.41], [-2.99, -0.16, 39.08], [-1.45, 1.38, 37.79], [-2.99, -0.16, 36.15], [-1.45, 1.38, 34.65], [-2.98, -0.17, 33.11], [-1.44, 1.38, 31.53], [-2.93, -0.16, 30.09], [-1.41, 1.41, 28.35], [-2.99, 2.91, 39.08], [-1.45, 4.45, 37.79], [-2.99, 2.92, 36.15], [-1.45, 4.45, 34.65], [-2.99, 2.92, 33.07], [-1.45, 4.44, 31.52], [-2.99, 2.89, 29.99], [-1.49, 4.35, 28.46], [-2.99, 5.99, 39.08], [-1.45, 7.53, 37.79], [-2.99, 5.99, 36.15], [-1.45, 7.53, 34.65], [-2.98, 5.99, 33.07], [-1.44, 7.53, 31.56], [-3.0, 5.98, 29.98], [-1.51, 7.56, 28.54], [0.09, -0.16, 39.08], [-7.6, 1.38, 37.79], [0.09, -0.16, 36.15], [-7.61, 1.38, 34.65], [0.08, -0.16, 33.09], [-7.63, 1.38, 31.57], [0.1, -0.16, 29.99], [-7.48, 1.4, 28.47], [0.09, 2.91, 39.08], [-7.6, 4.45, 37.79], [0.09, 2.92, 36.15], [-7.61, 4.45, 34.65], [0.08, 2.92, 33.07], [-7.61, 4.46, 31.55], [0.08, 2.91, 29.95], [-7.44, 4.4, 28.52], [0.09, 5.99, 39.08], [-7.6, 7.53, 37.79], [0.09, 5.99, 36.15], [-7.61, 7.53, 34.65], [0.07, 5.98, 33.07], [-7.62, 7.52, 31.58], [0.08, 5.98, 29.92], [-7.44, 7.55, 28.56], [-6.06, -0.16, 39.08], [-4.53, 1.38, 37.79], [-6.07, -0.16, 36.15], [-4.53, 1.38, 34.65], [-6.07, -0.16, 33.14], [-4.51, 1.38, 31.55], [-6.11, -0.19, 30.19], [-4.63, 1.03, 28.43], [-6.06, 2.91, 39.08], [-4.53, 4.45, 37.79], [-6.07, 2.92, 36.15], [-4.53, 4.45, 34.65], [-6.07, 2.92, 33.09], [-4.52, 4.46, 31.54], [-6.05, 2.93, 30.06], [-4.6, 4.46, 28.51], [-6.06, 5.99, 39.08], [-4.53, 7.53, 37.79], [-6.07, 5.99, 36.15], [-4.53, 7.53, 34.65], [-6.07, 5.99, 33.11], [-4.53, 7.52, 31.56], [-6.05, 6.01, 30.08], [-4.62, 7.84, 28.37]], "largest_force_eV_per_A": 0.077}, "notes_on_the_results": {"warnings": ["CdTe's bare levels, and so the dipole, are those of its partly filled plane, and may be far from a real surface's. So may the line-up, where the crystals hardly bond.", "The joined cell has rearranged, moving an atom of Cd in CdTe by 2.6 Å, and another search could end elsewhere.", "Alone, the slab of CdTe has rearranged, moving an atom of Cd by 1.5 Å. Its bare levels are that slab's, and the work is measured against it."]}, "run_times": ["structure search with the learned potential PET-MAD and D3 (128 atoms): 310 s on 16 vCPUs (AMD EPYC).", "r²SCAN+rVV10 potentials and edges of a bulk crystal in our DFT code (2 atoms): 4 s on 16 vCPUs (AMD EPYC).", "HSE06 band edges of a bulk crystal in our DFT code (2 atoms): 9 s on 16 vCPUs (AMD EPYC).", "r²SCAN+rVV10 relaxation of a slab in our DFT code, 7 runs (56 to 128 atoms): 73 to 1,852 s each on 16 vCPUs (AMD EPYC, Intel Xeon).", "r²SCAN+rVV10 single point of a slab in our DFT code, 3 runs (128 atoms): 204 to 395 s each on 60 vCPUs (AMD EPYC, Intel Xeon).", "r²SCAN+rVV10 single point of a slab in our DFT code, 4 runs (56 to 72 atoms): 99 to 159 s each on 16 vCPUs (AMD EPYC)."]}